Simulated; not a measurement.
{"series": "Adsorption of the hydrides of Si, P, S and Cl on GaN(0001), with OH on three in four of the top Ga atoms and H₂O on the rest, beyond DFT", "what_changes": "the element", "about": "These values are gathered from the members' own records, and the series may have further members that aren't given here. A pair of members is compared in the methods that have both. The methods disagree on it if two put it in opposite orders, each by more than any stated margin, and it's otherwise too close to tell if one is within that margin. Signs are counted likewise. A percentage is null where the mean size is within the margin. Agreement between methods doesn't show that they're right.", "quantities": [{"quantity": "adsorption energy, in eV", "methods_and_checks": ["Plane-wave PAW DFT, with one adsorbate in a periodic slab's cell. A learned potential proposed the poses, r²SCAN+rVV10 relaxed the best, and the other functionals took its lowest structure, which they relaxed again on metals and left as it was elsewhere, so another form may be lower in them. Each value is for the lowest structure found in which the adsorbate stays whole, counted from the clean slab and the free adsorbate, and is negative for binding. A member that reacted in every start, or in effect in its lowest structure, is missing. Reactions weren't searched for and no barrier was calculated, so a member with no remark on a lower product may be only metastable too. Members can also differ in their cell, as each one's coverage shows, and unlike surfaces in their slab's thickness and in how fully they're ended. The methods beyond DFT are single points on r²SCAN+rVV10's structures. The RPA takes the whole slab and PBEsol's orbitals, and rSE adds renormalised single excitations. A CCSD(T)-corrected value is RPA+rSE's on the slab, or failing that r²SCAN+rVV10's, plus CCSD(T)'s difference from it on a capped cluster."], "members": [{"member": "SiH4", "note": "1.0 per nm²; no bond to the surface; counted from a metastable form of the clean slab; the search also met a lower product of a reaction, at -0.76 eV in r²SCAN+rVV10; in r²SCAN+rVV10 its class is unchecked against measurements; in RPA+rSE its class is unchecked against measurements", "RPA+rSE": -0.19, "RPA": -0.14, "r²SCAN+rVV10": -0.21, "rev-vdW-DF2": -0.18, "RPBE-D3": -0.19, "HSE06-D3": -0.24, "ωB97M-V": -0.23}, {"member": "H2S", "note": "1.0 per nm²; hydrogen-bonded; counted from a metastable form of the clean slab; in r²SCAN+rVV10 its class is unchecked against measurements; in RPA+rSE its class is unchecked against measurements", "RPA+rSE": -0.36, "RPA": -0.2, "r²SCAN+rVV10": -0.38, "rev-vdW-DF2": -0.36, "RPBE-D3": -0.36, "HSE06-D3": -0.41, "ωB97M-V": -0.29}, {"member": "HCl", "note": "1.0 per nm²; hydrogen-bonded; counted from a metastable form of the clean slab; the search also met a lower product of a reaction, at -0.98 eV in r²SCAN+rVV10; in r²SCAN+rVV10 its class is unchecked against measurements; in RPA+rSE its class is unchecked against measurements", "RPA+rSE": -0.32, "RPA": -0.21, "r²SCAN+rVV10": -0.47, "rev-vdW-DF2": -0.42, "RPBE-D3": -0.37, "HSE06-D3": -0.47, "ωB97M-V": -0.32}], "agreement": {"margin": 0.05, "all methods": {"on_each_member's_sign": {"agree": 3, "disagree": 0}, "on_each_pair's_order": {"agree": 2, "disagree": 0, "too_close_to_tell": 1}}, "RPA against RPA+rSE": {"on_each_member's_sign": {"agree": 3, "disagree": 0}, "on_each_pair's_order": {"agree": 2, "disagree": 0, "too_close_to_tell": 1}, "mean_difference": 0.107, "mean_absolute_difference_as_percent_of_the_mean_size": 36.8, "mean_absolute_difference_in_changes_between_members_as_percent_of_their_mean_size": 64.7}, "r²SCAN+rVV10 against RPA+rSE": {"on_each_member's_sign": {"agree": 3, "disagree": 0}, "on_each_pair's_order": {"agree": 2, "disagree": 0, "too_close_to_tell": 1}, "mean_difference": -0.0633, "mean_absolute_difference_as_percent_of_the_mean_size": 21.8, "mean_absolute_difference_in_changes_between_members_as_percent_of_their_mean_size": 76.5}, "rev-vdW-DF2 against RPA+rSE": {"on_each_member's_sign": {"agree": 3, "disagree": 0}, "on_each_pair's_order": {"agree": 2, "disagree": 0, "too_close_to_tell": 1}, "mean_difference": -0.03, "mean_absolute_difference_as_percent_of_the_mean_size": 12.6, "mean_absolute_difference_in_changes_between_members_as_percent_of_their_mean_size": 64.7}, "RPBE-D3 against RPA+rSE": {"on_each_member's_sign": {"agree": 3, "disagree": 0}, "on_each_pair's_order": {"agree": 2, "disagree": 0, "too_close_to_tell": 1}, "mean_difference": -0.0167, "mean_absolute_difference_as_percent_of_the_mean_size": 5.7, "mean_absolute_difference_in_changes_between_members_as_percent_of_their_mean_size": 29.4}, "HSE06-D3 against RPA+rSE": {"on_each_member's_sign": {"agree": 3, "disagree": 0}, "on_each_pair's_order": {"agree": 2, "disagree": 0, "too_close_to_tell": 1}, "mean_difference": -0.0833, "mean_absolute_difference_as_percent_of_the_mean_size": 28.7, "mean_absolute_difference_in_changes_between_members_as_percent_of_their_mean_size": 58.8}, "ωB97M-V against RPA+rSE": {"on_each_member's_sign": {"agree": 3, "disagree": 0}, "on_each_pair's_order": {"agree": 2, "disagree": 0, "too_close_to_tell": 1}, "mean_difference": 0.01, "mean_absolute_difference_as_percent_of_the_mean_size": 12.6, "mean_absolute_difference_in_changes_between_members_as_percent_of_their_mean_size": 64.7}}}]}